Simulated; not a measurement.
{"material": "P4/nmm TmOI(001) on P-4m2 InGaP₂(100) [zincblende (110)]", "family": "junctions of semiconductors and insulators", "design": {"substrate": "InGaP2", "film": "TmOI", "fit": 1}, "method": "One abrupt interface between two stoichiometric slabs in vacuum, at 0 K, with the film strained to the substrate. Indices are on the axes of each space group's standard setting. Each crystal was relaxed beforehand in r²SCAN+rVV10 in VASP. The learned potential PET-MAD ranked its faces and endings, and with D3 chose the arrangement, and but for magnetic metals and some other magnets set the film's thinning and inner displacements and each slab's far face, which DFT holds as they are. r²SCAN+rVV10 in our DFT code (PAW, 480 eV, dipole correction) relaxed up to 6 Å on each side of the interface, and the same atoms of each slab alone, for up to three pairs of endings. The values are those of the pair with the highest work of separation less the cost of its two cuts, which is the potential's less what the bare slabs gain in DFT. Band edges are those of the unstrained bulk crystals in HSE06, plus any spin–orbit shift from r²SCAN in VASP, lined up by the atoms' potentials in each slab's middle, and followed to the interface along any field there.", "check_against_measurements": {"summary": "The valence offsets were compared with published measurements on 103 pairs, whatever face was measured, and the conduction offsets on 40, many of them derived from measured gaps. They were 0.91 and 0.93 eV off (root mean square). Half of the valence offsets were within 0.38 eV, but 19 missed by over 1 eV, and the worst by 3.9 eV. Sorted afterwards, those with a face that is said to be made neutral by a partly filled plane, or with a warning of a field, did no better than predicting no change, and those with a gap of over 6 eV were about 1.2 eV off. The work and the dipole are unchecked. About a fifth of the library was added after this comparison: most of its magnets, ordered alloys and semimetals, every crystal of over 24 atoms, and those with Pr, Nd or a noble gas.", "properties": {"valence offset": {"bar": "missed, with a mean error in a change of 0.92 eV, against a bar of 0.35 and 1.76 for predicting no change", "least_change_taken_as_resolved": "0.95 eV"}, "conduction offset": {"bar": "missed, with a mean error in a change of 0.70 eV, against a bar of 0.35 and 1.42 for predicting no change", "least_change_taken_as_resolved": "0.95 eV"}}}, "known_limit": "Where our DFT code holds a lanthanide's 4f shell in the core, it uses pslibrary's PAW files with an added f projector. That projector was set by agreement with VASP, so a repeat in VASP isn't wholly independent.", "warnings": ["Under this face, InGaP₂'s ordered cell has planes with unlike shares of In and Ga, where a random alloy's are alike. So its bare levels and the values belong to this ordering and ending, and needn't be the alloy's.", "The 4f electrons of Tm are held in the core, as for a trivalent atom, by pslibrary's PAW files with an added f projector that was set by agreement with VASP.", "InGaP₂ is a small ordered cell, which stands for a crystal whose mixed atoms are usually disordered. Its gap and band edges may differ from a random one's by a few tenths of an eV.", "Nothing tests how far the two crystals would react in time, or whether this interface could be grown. Other faces, endings or oxygen contents can give very different values."], "substrate": {"formula": "InGaP2", "space_group": "P-4m2", "lattice_lengths_A": [3.985, 3.985, 5.709], "face": "(100)", "cells_in_the_ending": 1, "outer_planes_before_relaxing": "InP, GaP at 2.0 Å", "on_the_relaxed_bare_face": "each element's outermost atom lies at a depth of 0.0 Å for P, 0.6 Å for In and 2.1 Å for Ga", "hse06_gap_eV": 1.78, "r2scan_rvv10_gap_without_spin_orbit_coupling_eV": 1.39, "spin_orbit_coupling_included": true, "bare_ionisation_energy_eV": 5.42, "bare_electron_affinity_eV": 3.64}, "film": {"formula": "TmOI", "space_group": "P4/nmm", "lattice_lengths_A": [3.853, 3.853, 9.14], "face": "(001)", "cells_in_the_ending": 1, "outer_planes_before_relaxing": "I, Tm at 1.9 Å, O₂ at 3.0 Å", "on_the_relaxed_bare_face": "each element's outermost atom lies at a depth of 0.0 Å for I, 1.9 Å for Tm and 2.9 Å for O", "note": "The lattice lengths are the unstrained crystal's, and the bare levels the strained film's.", "hse06_gap_eV": 4.01, "r2scan_rvv10_gap_without_spin_orbit_coupling_eV": 3.72, "spin_orbit_coupling_included": true, "bare_ionisation_energy_eV": 6.56, "bare_electron_affinity_eV": 2.54}, "fit": "3 cells of TmOI(001) on 2 of InGaP₂(100), with [100] along [010], in 45.5 Å² and 84 atoms; the film is strained by +3.4% and −1.2% in the plane and −1.0% along its normal", "values": {"valence_offset_eV": -1.54, "conduction_offset_eV": 0.69, "work_of_separation_J_per_m2": 0.26, "shortest_distance_across_A": 3.62, "interface_dipole_eV": -0.41, "alignment": "straddling (type I), with the lower conduction edge in InGaP₂ and the higher valence edge in InGaP₂"}, "standard_errors": {}, "definitions": {"valence_offset_eV": "The film's valence edge less the substrate's.", "conduction_offset_eV": "The film's conduction edge less the substrate's.", "work_of_separation_J_per_m2": "The energy to part the interface into two relaxed slabs, with the film still strained.", "shortest_distance_across_A": "The shortest distance between an atom of the substrate and one of the film.", "interface_dipole_eV": "How far joining raises the film's levels against the substrate's, from where a common vacuum level puts them."}, "search": ["the learned potential PET-MAD, with D3's dispersion, relaxed 32 placings of 2 pairs of endings, and has a work of separation of 0.26 J/m² for this one", "InGaP₂ ends, before relaxing and in one cell of its face, in InP, GaP at 2.0 Å", "TmOI ends, before relaxing and in one cell of its face, in I, Tm at 1.9 Å, O₂ at 3.0 Å", "InGaP₂'s indices are on its ordered cell's axes, and its (100) is the (110) face of its parent zincblende", "the potential has no spin, and was given Y in place of Tm"], "other_endings": ["in the same DFT with InGaP₂ ending in GaP, InP at 2.0 Å, which ranks 0.03 J/m² behind: valence offset −1.03 eV, conduction offset +1.20 eV, dipole −0.24 eV and work of separation 0.22 J/m², with a bare ionisation energy of 5.76 eV for InGaP₂ and I–P nearest across (its joined cell's furthest atom, of Ga, moved 0.58 Å)"], "bonding": "shortest distance across 3.62 Å (I–In, the film's atom first); contacts within 1.17 times their covalent radii and 0.7 Å of both atoms' shortest: none", "structure": {"cell_A": [[3.985, 0.0, 0.0], [0.0, 11.418, 0.0], [0.0, 0.0, 53.76]], "symbols": "Ga P In P Ga P In P Ga P In P Ga P In P Ga P In P Ga P In P Ga P In P Ga P In P Ga P In P Ga P In P Ga P In P Ga P In P I Tm O O Tm I I Tm O O Tm I I Tm O O Tm I I Tm O O Tm I I Tm O O Tm I I Tm O O Tm I", "substrate_atoms": 48, "positions_from_the_learned_potential_A": [[1.99, 2.5, 7.29], [3.98, 1.45, 6.59], [0.0, 0.02, 8.73], [1.99, 4.18, 8.9], [1.99, 2.84, 10.88], [0.0, 1.52, 10.81], [0.0, 0.0, 12.84], [1.99, 4.16, 12.84], [1.99, 2.85, 14.83], [0.0, 1.55, 14.83], [0.0, 0.0, 16.82], [1.99, 4.16, 16.82], [1.99, 2.85, 18.81], [0.0, 1.55, 18.81], [0.0, 0.0, 20.8], [1.99, 4.16, 20.8], [1.99, 2.85, 22.8], [0.0, 1.55, 22.8], [3.98, 0.0, 24.78], [1.99, 4.14, 24.79], [1.99, 2.88, 26.84], [3.98, 1.56, 26.8], [3.98, 11.04, 28.37], [1.98, 3.98, 28.93], [1.99, 8.21, 7.29], [3.98, 7.16, 6.59], [0.0, 5.73, 8.73], [1.99, 9.89, 8.9], [1.99, 8.55, 10.88], [0.0, 7.23, 10.81], [0.0, 5.71, 12.84], [1.99, 9.87, 12.84], [1.99, 8.56, 14.83], [0.0, 7.26, 14.83], [0.0, 5.71, 16.82], [1.99, 9.87, 16.82], [1.99, 8.56, 18.81], [0.0, 7.26, 18.81], [0.0, 5.71, 20.8], [1.99, 9.87, 20.8], [1.99, 8.56, 22.8], [0.0, 7.26, 22.8], [3.98, 5.7, 24.79], [1.99, 9.85, 24.78], [1.99, 8.56, 26.8], [3.98, 7.24, 26.81], [3.97, 5.37, 28.48], [1.98, 9.67, 28.88], [1.97, 4.25, 47.17], [3.97, 2.35, 45.26], [3.97, 4.25, 44.14], [1.98, 2.35, 44.18], [1.98, 4.25, 43.06], [3.97, 2.35, 41.18], [1.97, 4.25, 37.97], [3.97, 2.36, 36.08], [3.97, 4.25, 34.91], [1.98, 2.36, 35.0], [1.97, 4.24, 33.85], [3.97, 2.32, 31.96], [1.97, 0.44, 47.17], [3.97, 9.96, 45.26], [3.97, 0.44, 44.14], [1.98, 9.96, 44.18], [1.98, 0.45, 43.06], [3.97, 9.96, 41.18], [1.97, 0.45, 37.97], [3.97, 9.96, 36.09], [3.97, 0.45, 34.98], [1.98, 9.96, 35.03], [1.97, 0.45, 33.91], [3.97, 9.97, 32.05], [1.97, 8.06, 47.17], [3.97, 6.15, 45.26], [3.97, 8.06, 44.14], [1.98, 6.15, 44.18], [1.98, 8.06, 43.06], [3.97, 6.16, 41.18], [1.97, 8.06, 37.97], [3.97, 6.15, 36.05], [3.97, 8.05, 34.95], [1.98, 6.15, 34.96], [1.97, 8.08, 33.89], [3.96, 6.17, 31.89]], "relaxed_positions_A": [[1.99, 2.5, 7.29], [3.98, 1.45, 6.59], [0.0, 0.02, 8.73], [1.99, 4.18, 8.9], [1.99, 2.84, 10.88], [0.0, 1.52, 10.81], [0.0, 0.0, 12.84], [1.99, 4.16, 12.84], [1.99, 2.85, 14.83], [0.0, 1.55, 14.83], [0.0, 0.0, 16.82], [1.99, 4.16, 16.82], [1.99, 2.85, 18.81], [0.0, 1.55, 18.81], [0.0, 0.0, 20.8], [1.99, 4.16, 20.8], [1.99, 2.85, 22.8], [0.0, 1.55, 22.8], [3.98, 0.0, 24.79], [1.99, 4.14, 24.8], [1.99, 2.88, 26.84], [3.98, 1.56, 26.82], [3.98, 11.04, 28.38], [1.98, 3.98, 28.94], [1.99, 8.21, 7.29], [3.98, 7.16, 6.59], [0.0, 5.73, 8.73], [1.99, 9.89, 8.9], [1.99, 8.55, 10.88], [0.0, 7.23, 10.81], [0.0, 5.71, 12.84], [1.99, 9.87, 12.84], [1.99, 8.56, 14.83], [0.0, 7.26, 14.83], [0.0, 5.71, 16.82], [1.99, 9.87, 16.82], [1.99, 8.56, 18.81], [0.0, 7.26, 18.81], [0.0, 5.71, 20.8], [1.99, 9.87, 20.8], [1.99, 8.56, 22.8], [0.0, 7.26, 22.8], [3.98, 5.7, 24.79], [1.99, 9.86, 24.79], [1.99, 8.57, 26.81], [3.98, 7.26, 26.81], [3.98, 5.37, 28.46], [1.99, 9.66, 28.9], [1.98, 4.25, 47.08], [3.97, 2.35, 45.17], [3.97, 4.25, 44.05], [1.98, 2.35, 44.1], [1.98, 4.26, 42.97], [3.97, 2.35, 41.09], [1.98, 4.26, 37.88], [3.97, 2.36, 36.01], [3.97, 4.26, 34.91], [1.98, 2.36, 35.0], [1.98, 4.24, 33.9], [3.97, 2.33, 32.04], [1.98, 0.45, 47.08], [3.97, 9.96, 45.17], [3.97, 0.45, 44.05], [1.98, 9.96, 44.1], [1.98, 0.45, 42.97], [3.97, 9.96, 41.09], [1.98, 0.45, 37.88], [3.97, 9.96, 36.02], [3.97, 0.45, 34.97], [1.98, 9.96, 35.02], [1.98, 0.45, 33.95], [3.97, 9.97, 32.12], [1.98, 8.06, 47.08], [3.97, 6.16, 45.17], [3.97, 8.06, 44.05], [1.98, 6.16, 44.1], [1.98, 8.06, 42.97], [3.97, 6.16, 41.09], [1.98, 8.06, 37.88], [3.97, 6.15, 35.99], [3.97, 8.05, 34.94], [1.98, 6.15, 34.96], [1.98, 8.08, 33.93], [3.97, 6.18, 31.98]], "largest_force_eV_per_A": 0.008}, "notes_on_the_results": {"warnings": ["In the slab of TmOI, the elements' potentials have shifted from the bulk's by amounts that differ by 0.41 eV, and their mean places its edges."]}, "run_times": ["structure search with the learned potential PET-MAD and D3 (84 atoms): 115 s on 16 vCPUs (AMD EPYC).", "r²SCAN+rVV10 potentials and edges of a bulk crystal in our DFT code, 2 runs (4 to 6 atoms): 5 to 6 s each on 16 vCPUs (AMD EPYC).", "HSE06 band edges of a bulk crystal in our DFT code (4 atoms): 8 s on 16 vCPUs (AMD EPYC).", "HSE06 band edges of a bulk crystal in our DFT code (6 atoms): 29 s on 16 vCPUs (AMD EPYC).", "r²SCAN+rVV10 relaxation of a slab in our DFT code, 5 runs (36 to 84 atoms): 51 to 225 s each on 16 vCPUs (AMD EPYC, Intel Xeon).", "r²SCAN+rVV10 single point of a slab in our DFT code, 5 runs (36 to 84 atoms): 21 to 95 s each on 16 vCPUs (AMD EPYC)."]}